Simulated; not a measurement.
{"material": "Fdd2 TiP₂S₆(100) on F-43m AlP(100)", "family": "junctions of semiconductors and insulators", "design": {"substrate": "AlP", "film": "TiP2S6", "fit": 1}, "method": "One abrupt interface between two stoichiometric slabs in vacuum, at 0 K, with the film strained to the substrate. Indices are on the axes of each space group's standard setting. Each crystal was relaxed beforehand in r²SCAN+rVV10 in VASP. The learned potential PET-MAD ranked its faces and endings, and with D3 chose the arrangement, and but for magnetic metals and some other magnets set the film's thinning and inner displacements and each slab's far face, which DFT holds as they are. r²SCAN+rVV10 in our DFT code (PAW, 480 eV, dipole correction) relaxed up to 6 Å on each side of the interface, and the same atoms of each slab alone, for up to three pairs of endings. The values are those of the pair with the highest work of separation less the cost of its two cuts, which is the potential's less what the bare slabs gain in DFT. Band edges are those of the unstrained bulk crystals in HSE06, plus any spin–orbit shift from r²SCAN in VASP, lined up by the atoms' potentials in each slab's middle, and followed to the interface along any field there.", "check_against_measurements": {"summary": "The valence offsets were compared with published measurements on 103 pairs, whatever face was measured, and the conduction offsets on 40, many of them derived from measured gaps. They were 0.91 and 0.93 eV off (root mean square). Half of the valence offsets were within 0.38 eV, but 19 missed by over 1 eV, and the worst by 3.9 eV. Sorted afterwards, those with a face that is said to be made neutral by a partly filled plane, or with a warning of a field, did no better than predicting no change, and those with a gap of over 6 eV were about 1.2 eV off. The work and the dipole are unchecked. About a fifth of the library was added after this comparison: most of its magnets, ordered alloys and semimetals, every crystal of over 24 atoms, and those with Pr, Nd or a noble gas.", "properties": {"valence offset": {"bar": "missed, with a mean error in a change of 0.92 eV, against a bar of 0.35 and 1.76 for predicting no change", "least_change_taken_as_resolved": "0.95 eV"}, "conduction offset": {"bar": "missed, with a mean error in a change of 0.70 eV, against a bar of 0.35 and 1.42 for predicting no change", "least_change_taken_as_resolved": "0.95 eV"}}}, "known_limit": "Our DFT code often warns that a k-mesh, which is shifted off Γ, lacks the crystal's symmetry. For 107 bulk crystals with that warning, the HSE06 gaps were within 0.1 eV of VASP's. Its effect on the slabs is untested.", "warnings": ["Nothing tests how far the two crystals would react in time, or whether this interface could be grown. Other faces, endings or oxygen contents can give very different values."], "caution": "Some of these results are doubtful; see the notes after them.", "substrate": {"formula": "AlP", "space_group": "F-43m", "lattice_lengths_A": [5.464, 5.464, 5.464], "face": "(100)", "cells_in_the_ending": 2, "outer_planes_before_relaxing": "Al, P₂ at 1.4 Å, Al₂ at 2.7 Å", "on_the_relaxed_bare_face": "each element's outermost atom lies at a depth of 0.0 Å for Al and 0.0 Å for P", "hse06_gap_eV": 2.27, "r2scan_rvv10_gap_without_spin_orbit_coupling_eV": 1.86, "spin_orbit_coupling_included": false, "bare_ionisation_energy_eV": 6.11, "bare_electron_affinity_eV": 3.85}, "film": {"formula": "TiP2S6", "space_group": "Fdd2", "lattice_lengths_A": [7.633, 11.07, 21.064], "face": "(100)", "cells_in_the_ending": 1, "outer_planes_before_relaxing": "S₂, P at 1.2 Å, TiS₄ at 2.0 Å, P₂ at 3.0 Å (the cut goes through a plane of TiS₆, and leaves it partly filled, with S₂)", "on_the_relaxed_bare_face": "each element's outermost atom lies at a depth of 0.0 Å for S, 1.2 Å for P and 2.3 Å for Ti", "note": "The lattice lengths are the unstrained crystal's, and the bare levels the strained film's.", "hse06_gap_eV": 2.33, "r2scan_rvv10_gap_without_spin_orbit_coupling_eV": 1.57, "spin_orbit_coupling_included": false, "bare_ionisation_energy_eV": 7.07, "bare_electron_affinity_eV": 4.75}, "fit": "1 cell of TiP₂S₆(100) on 8 of AlP(100), with [010] along [001], in 119.4 Å² and 202 atoms; the film is strained by +3.8% and −1.3% in the plane and −0.4% along its normal", "values": {"valence_offset_eV": -0.8, "conduction_offset_eV": -0.74, "work_of_separation_J_per_m2": 0.64, "shortest_distance_across_A": 2.16, "interface_dipole_eV": 0.16, "alignment": "staggered (type II), with the lower conduction edge in TiP₂S₆ and the higher valence edge in AlP"}, "standard_errors": {}, "definitions": {"valence_offset_eV": "The film's valence edge less the substrate's.", "conduction_offset_eV": "The film's conduction edge less the substrate's.", "work_of_separation_J_per_m2": "The energy to part the interface into two relaxed slabs, with the film still strained.", "shortest_distance_across_A": "The shortest distance between an atom of the substrate and one of the film.", "interface_dipole_eV": "How far joining raises the film's levels against the substrate's, from where a common vacuum level puts them."}, "search": ["the learned potential PET-MAD, with D3's dispersion, relaxed 32 placings of 2 pairs of endings, and has a work of separation of 0.64 J/m² for this one", "AlP(100) is made neutral by a partly filled outer plane, and ends, before relaxing and in 2 cells of its face, in Al, P₂ at 1.4 Å, Al₂ at 2.7 Å", "TiP₂S₆ ends, before relaxing and in one cell of its face, in S₂, P at 1.2 Å, TiS₄ at 2.0 Å, P₂ at 3.0 Å (the cut goes through a plane of TiS₆, and leaves it partly filled, with S₂)"], "other_endings": ["in the same DFT with AlP ending in P, Al₂ at 1.4 Å, P₂ at 2.7 Å, which ranks 0.11 J/m² behind: valence offset +0.13 eV, conduction offset +0.19 eV, dipole −0.18 eV and work of separation 0.83 J/m², with a bare ionisation energy of 7.37 eV for AlP and S–P nearest across (its joined cell's furthest atom, of S, moved 2.73 Å; less sure, for next to no gap in the joined cell, states deep in a bare slab's gap, a rearranged joined cell, a rearranged bare slab and the start of a reaction or of mixing)"], "bonding": "shortest distance across 2.16 Å (S–Al, the film's atom first); contacts within 1.17 times their covalent radii and 0.7 Å of both atoms' shortest: S–Al 4.2 per nm² at 2.16–2.42 Å, S–P 1.7 per nm² at 2.18–2.20 Å, Ti–P 0.8 per nm² at 2.71 Å", "structure": {"cell_A": [[-7.727, -7.727, 0.0], [3.863, -11.59, 0.0], [0.0, 0.0, 51.84]], "symbols": "Al P P Al Al P P Al Al P P Al Al P P Al Al P P Al Al P P Al Al P P Al Al P P Al Al P P Al Al P P Al Al P P Al Al P P Al Al P P Al Al P P Al Al P P Al Al P P Al Al P P Al Al P P Al Al P P Al Al P P Al Al P P Al Al P P Al Al P P Al Al P P Al Al P P Al Al P P Al Al P P Al Al P P Al S S P S S Ti S S P P S S S Ti S S S P P S S S Ti S S S P P S S S Ti S S S P P S S S Ti S S S P P S S S Ti S S S P P S S S Ti S S S P P S S S Ti S S S P P S S S Ti S S S P P S S Ti S S P S S", "substrate_atoms": 112, "positions_from_the_learned_potential_A": [[-1.93, -9.66, 6.69], [-5.79, -7.97, 6.66], [-1.93, -7.47, 6.66], [-3.86, -11.59, 8.07], [-3.86, -7.73, 8.07], [-3.88, -5.8, 9.46], [-3.85, -9.66, 9.46], [-5.79, -5.79, 10.83], [-5.8, -9.66, 10.81], [-5.8, -7.73, 12.19], [-1.93, -7.73, 12.19], [-7.73, -7.73, 13.55], [-3.86, -7.73, 13.55], [-3.86, -5.8, 14.92], [-3.86, -9.66, 14.92], [-1.93, -9.66, 16.28], [-5.8, -9.66, 16.28], [-5.8, -7.73, 17.65], [-1.93, -7.73, 17.65], [0.01, -0.03, 18.98], [-3.86, -7.74, 19.01], [-3.81, -5.79, 20.32], [-3.89, -9.65, 20.43], [-1.87, -17.22, 21.62], [-5.85, -9.86, 21.76], [-5.91, -7.68, 22.87], [-1.95, -7.67, 23.13], [-3.98, -7.51, 24.18], [-5.79, -13.52, 6.69], [-1.93, -4.11, 6.66], [-5.79, -11.34, 6.66], [0.0, -7.73, 8.07], [-0.0, -3.87, 8.07], [-0.02, -1.93, 9.46], [0.02, -5.8, 9.46], [-1.93, -1.93, 10.83], [-1.93, -5.8, 10.81], [-1.93, -3.86, 12.19], [-5.8, -11.59, 12.19], [-3.86, -3.86, 13.55], [0.0, -3.86, 13.55], [0.0, -1.93, 14.92], [0.0, -5.8, 14.92], [1.93, -5.8, 16.28], [-1.93, -5.8, 16.28], [-1.93, -3.86, 17.65], [-5.8, -11.59, 17.65], [0.01, -15.42, 19.0], [0.0, -3.9, 19.0], [0.01, -1.97, 20.35], [0.01, -5.81, 20.4], [-1.89, -2.08, 21.72], [-1.94, -5.68, 21.75], [-2.19, -3.84, 23.19], [-5.65, -11.6, 23.33], [-0.09, -4.11, 23.92], [-1.93, -1.93, 6.69], [-1.93, -11.84, 6.66], [1.93, -11.34, 6.66], [-3.86, -3.86, 8.07], [-0.0, -11.59, 8.07], [-0.02, -9.66, 9.46], [0.02, -13.52, 9.46], [-1.93, -9.66, 10.83], [-1.93, -13.52, 10.81], [-1.93, -11.59, 12.19], [1.93, -11.59, 12.19], [-3.86, -11.59, 13.55], [-0.0, -11.59, 13.55], [-0.0, -9.66, 14.92], [0.0, -13.52, 14.92], [-1.93, -1.93, 16.28], [-1.93, -13.52, 16.28], [-1.93, -11.59, 17.65], [1.93, -11.59, 17.65], [-3.87, -11.6, 19.05], [-0.01, -11.61, 19.01], [-0.06, -9.66, 20.34], [-0.0, -13.52, 20.42], [-1.95, -9.73, 21.8], [-1.89, -13.53, 21.9], [-1.98, -11.57, 23.23], [2.08, -11.56, 22.97], [0.04, -11.15, 24.14], [-5.79, -5.79, 6.69], [1.93, -7.97, 6.66], [-1.93, -15.2, 6.66], [-7.73, -7.73, 8.07], [-3.86, -15.46, 8.07], [-3.88, -13.52, 9.46], [-3.85, -17.39, 9.46], [-5.79, -13.52, 10.83], [1.93, -9.66, 10.81], [1.93, -7.73, 12.19], [-1.93, -15.45, 12.19], [-0.0, -7.73, 13.55], [-3.86, -15.45, 13.55], [-3.86, -13.52, 14.92], [-3.86, -17.39, 14.92], [-1.93, -17.39, 16.28], [1.93, -9.66, 16.28], [1.93, -7.73, 17.65], [-1.93, -15.45, 17.65], [-0.0, -7.72, 19.01], [-3.86, -15.4, 19.0], [-3.84, -13.53, 20.48], [-3.81, -17.38, 20.27], [-5.82, -13.4, 21.81], [1.95, -9.69, 21.49], [2.0, -7.85, 22.97], [-1.71, -15.53, 23.2], [-3.7, -16.07, 24.08], [0.98, -4.45, 45.18], [-2.01, -2.78, 44.8], [-0.18, -3.48, 44.02], [2.4, -10.82, 43.61], [0.5, -1.87, 42.95], [2.01, -13.09, 42.91], [-2.26, -6.15, 43.13], [-0.34, -8.89, 43.17], [-1.11, -4.68, 42.35], [0.82, -10.36, 42.43], [-2.22, -3.27, 41.32], [-3.29, -8.91, 41.54], [-0.0, -12.14, 41.9], [-1.27, -7.5, 41.35], [-4.55, -16.01, 41.17], [0.26, -5.62, 41.2], [-5.67, -6.53, 41.18], [1.68, -9.49, 40.57], [-4.12, -7.54, 40.32], [0.08, -8.64, 39.65], [-1.79, -15.17, 39.57], [-2.59, -6.47, 39.55], [-3.21, -17.15, 39.44], [-6.25, -10.03, 39.33], [2.56, -10.92, 39.45], [-4.15, -12.75, 39.27], [-5.12, -8.53, 38.61], [-3.2, -14.33, 38.38], [-6.07, -6.96, 37.71], [0.61, -5.07, 37.67], [-4.31, -15.83, 37.65], [-5.14, -11.34, 37.54], [-0.69, -12.22, 37.43], [-3.71, -9.38, 37.43], [-1.85, -2.74, 37.38], [-2.19, -13.34, 36.69], [-0.26, -3.68, 36.5], [-3.77, -12.39, 35.81], [2.08, -11.32, 35.75], [-6.48, -10.28, 35.75], [0.64, -13.28, 35.64], [-2.38, -6.17, 35.53], [-1.33, -14.73, 35.51], [-0.27, -8.89, 35.47], [-1.26, -4.67, 34.81], [0.67, -10.46, 34.58], [-2.21, -3.1, 33.91], [-3.25, -8.93, 33.86], [-0.45, -11.97, 33.85], [-1.28, -7.48, 33.74], [-4.55, -16.09, 33.63], [0.15, -5.52, 33.63], [-5.72, -6.6, 33.57], [1.67, -9.48, 32.89], [-4.12, -7.54, 32.7], [0.09, -8.53, 32.0], [-1.78, -15.18, 31.95], [-2.62, -6.42, 31.95], [-3.22, -17.15, 31.84], [-6.24, -10.04, 31.73], [2.54, -10.87, 31.71], [-4.13, -12.75, 31.67], [-5.12, -8.53, 31.0], [-3.18, -14.32, 30.77], [-6.09, -6.97, 30.1], [0.49, -5.03, 29.96], [-4.29, -15.82, 30.03], [-5.2, -11.37, 29.95], [-0.85, -12.02, 29.87], [-3.75, -9.41, 29.8], [-1.76, -2.5, 29.83], [-2.23, -13.25, 29.07], [-0.3, -3.59, 28.78], [-3.84, -12.38, 28.17], [1.83, -10.83, 28.67], [-6.46, -10.27, 28.09], [0.72, -13.0, 28.27], [-3.56, -7.44, 26.3], [-1.19, -14.48, 27.84], [-0.53, -8.32, 27.74], [-1.74, -4.3, 27.23], [0.66, -9.91, 27.31], [-1.98, -2.4, 26.4], [-0.42, -11.45, 26.41], [-1.33, -7.46, 25.6], [-4.28, -15.82, 26.28], [-0.25, -5.32, 25.93], [2.15, -9.59, 25.77], [0.53, -8.71, 24.5], [-3.79, -18.73, 24.08]], "relaxed_positions_A": [[-1.93, -9.66, 6.69], [-5.79, -7.97, 6.66], [-1.93, -7.47, 6.66], [-3.86, -11.59, 8.07], [-3.86, -7.73, 8.07], [-3.88, -5.8, 9.46], [-3.85, -9.66, 9.46], [-5.79, -5.79, 10.83], [-5.8, -9.66, 10.81], [-5.8, -7.73, 12.19], [-1.93, -7.73, 12.19], [-7.73, -7.73, 13.55], [-3.86, -7.73, 13.55], [-3.86, -5.8, 14.92], [-3.86, -9.66, 14.92], [-1.93, -9.66, 16.28], [-5.8, -9.66, 16.28], [-5.8, -7.73, 17.65], [-1.93, -7.73, 17.65], [0.01, -0.02, 18.99], [-3.87, -7.74, 19.03], [-3.83, -5.79, 20.37], [-3.9, -9.65, 20.44], [-1.91, -17.19, 21.69], [-5.87, -9.86, 21.78], [-6.01, -7.68, 22.9], [-2.08, -7.71, 23.21], [-4.11, -7.57, 24.24], [-5.79, -13.52, 6.69], [-1.93, -4.11, 6.66], [-5.79, -11.34, 6.66], [0.0, -7.73, 8.07], [-0.0, -3.87, 8.07], [-0.02, -1.93, 9.46], [0.02, -5.8, 9.46], [-1.93, -1.93, 10.83], [-1.93, -5.8, 10.81], [-1.93, -3.86, 12.19], [-5.8, -11.59, 12.19], [-3.86, -3.86, 13.55], [0.0, -3.86, 13.55], [0.0, -1.93, 14.92], [0.0, -5.8, 14.92], [1.93, -5.8, 16.28], [-1.93, -5.8, 16.28], [-1.93, -3.86, 17.65], [-5.8, -11.59, 17.65], [0.01, -15.42, 19.03], [-0.0, -3.9, 19.01], [-0.01, -1.96, 20.36], [0.01, -5.8, 20.43], [-1.9, -2.08, 21.75], [-1.94, -5.71, 21.81], [-2.15, -3.85, 23.24], [-5.61, -11.6, 23.34], [-0.04, -4.16, 23.94], [-1.93, -1.93, 6.69], [-1.93, -11.84, 6.66], [1.93, -11.34, 6.66], [-3.86, -3.86, 8.07], [-0.0, -11.59, 8.07], [-0.02, -9.66, 9.46], [0.02, -13.52, 9.46], [-1.93, -9.66, 10.83], [-1.93, -13.52, 10.81], [-1.93, -11.59, 12.19], [1.93, -11.59, 12.19], [-3.86, -11.59, 13.55], [0.0, -11.59, 13.55], [0.0, -9.66, 14.92], [0.0, -13.52, 14.92], [-1.93, -1.93, 16.28], [-1.93, -13.52, 16.28], [-1.93, -11.59, 17.65], [1.93, -11.59, 17.65], [-3.86, -11.58, 19.04], [-0.01, -11.6, 19.03], [-0.1, -9.65, 20.37], [-0.01, -13.51, 20.44], [-1.99, -9.75, 21.84], [-1.9, -13.55, 21.92], [-2.04, -11.6, 23.26], [2.02, -11.53, 22.95], [-0.02, -11.11, 24.15], [-5.79, -5.79, 6.69], [1.93, -7.97, 6.66], [-1.93, -15.2, 6.66], [-7.73, -7.73, 8.07], [-3.86, -15.46, 8.07], [-3.88, -13.52, 9.46], [-3.85, -17.39, 9.46], [-5.79, -13.52, 10.83], [1.93, -9.66, 10.81], [1.93, -7.73, 12.19], [-1.93, -15.45, 12.19], [0.0, -7.73, 13.55], [-3.86, -15.45, 13.55], [-3.86, -13.52, 14.92], [-3.86, -17.39, 14.92], [-1.93, -17.39, 16.28], [1.93, -9.66, 16.28], [1.93, -7.73, 17.65], [-1.93, -15.45, 17.65], [-0.01, -7.71, 19.02], [-3.86, -15.4, 19.01], [-3.8, -13.5, 20.44], [-3.81, -17.38, 20.29], [-5.75, -13.41, 21.78], [1.93, -9.6, 21.52], [2.02, -7.76, 22.9], [-1.68, -15.52, 23.3], [-3.78, -15.89, 24.07], [0.93, -4.5, 45.25], [-2.06, -2.83, 44.87], [-0.22, -3.53, 44.09], [2.35, -10.87, 43.68], [0.45, -1.92, 43.02], [1.97, -13.14, 42.98], [-2.3, -6.2, 43.2], [-0.38, -8.94, 43.25], [-1.16, -4.73, 42.43], [0.78, -10.41, 42.5], [-2.26, -3.32, 41.39], [-3.33, -8.96, 41.61], [-0.05, -12.19, 41.98], [-1.31, -7.55, 41.42], [-4.59, -16.06, 41.24], [0.22, -5.67, 41.28], [-5.71, -6.59, 41.25], [1.64, -9.54, 40.64], [-4.16, -7.59, 40.39], [0.03, -8.69, 39.72], [-1.84, -15.22, 39.64], [-2.63, -6.52, 39.63], [-3.26, -17.2, 39.52], [-6.29, -10.08, 39.4], [2.52, -10.97, 39.52], [-4.19, -12.8, 39.34], [-5.16, -8.58, 38.68], [-3.24, -14.38, 38.46], [-6.11, -7.02, 37.78], [0.57, -5.12, 37.74], [-4.36, -15.88, 37.72], [-5.18, -11.39, 37.61], [-0.73, -12.27, 37.51], [-3.75, -9.43, 37.51], [-1.9, -2.79, 37.45], [-2.23, -13.39, 36.76], [-0.3, -3.73, 36.57], [-3.82, -12.44, 35.88], [2.04, -11.37, 35.82], [-6.53, -10.33, 35.82], [0.6, -13.34, 35.71], [-2.42, -6.23, 35.61], [-1.37, -14.78, 35.58], [-0.31, -8.94, 35.55], [-1.3, -4.72, 34.88], [0.62, -10.51, 34.65], [-2.25, -3.15, 33.98], [-3.29, -8.98, 33.94], [-0.49, -12.02, 33.92], [-1.32, -7.53, 33.81], [-4.59, -16.14, 33.71], [0.11, -5.57, 33.7], [-5.76, -6.65, 33.65], [1.63, -9.53, 32.96], [-4.16, -7.59, 32.77], [0.05, -8.58, 32.08], [-1.83, -15.23, 32.02], [-2.66, -6.47, 32.02], [-3.26, -17.2, 31.91], [-6.28, -10.09, 31.8], [2.49, -10.92, 31.78], [-4.18, -12.8, 31.75], [-5.16, -8.58, 31.08], [-3.21, -14.36, 30.84], [-6.14, -7.02, 30.18], [0.48, -5.1, 30.05], [-4.32, -15.89, 30.09], [-5.24, -11.41, 30.0], [-0.84, -12.11, 29.95], [-3.8, -9.44, 29.86], [-1.76, -2.58, 29.87], [-2.25, -13.32, 29.15], [-0.33, -3.7, 28.84], [-3.84, -12.4, 28.26], [1.83, -10.95, 28.69], [-6.48, -10.37, 28.13], [0.7, -13.09, 28.29], [-3.73, -7.49, 26.37], [-1.24, -14.56, 27.91], [-0.67, -8.58, 27.96], [-1.73, -4.51, 27.29], [0.64, -10.01, 27.35], [-2.06, -2.61, 26.48], [-0.35, -11.61, 26.43], [-1.47, -7.59, 25.85], [-4.47, -15.72, 26.28], [-0.3, -5.47, 25.96], [1.97, -9.48, 25.73], [0.19, -8.77, 24.64], [-3.89, -18.79, 24.11]], "largest_force_eV_per_A": 0.062}, "notes_on_the_results": {"warnings": ["AlP's bare levels, and so the dipole, are those of its partly filled plane, and may be far from a real surface's. So may the line-up, where the crystals hardly bond.", "TiP₂S₆'s bare levels, and so the dipole, are those of its partly filled plane, and may be far from a real surface's. So may the line-up, where the crystals hardly bond.", "The joined cell has rearranged, moving an atom of S in TiP₂S₆ by 2.4 Å, and another search could end elsewhere.", "The crystals have begun to react or mix, and the values include that. These atoms have lost at least half of their shortest bonds to their own crystal, and are bonded to the other: 1 S of TiP₂S₆ (from P to Al) and 1 S of TiP₂S₆ (from P to P).", "Alone, the slab of AlP has rearranged, moving an atom of Al by 1.3 Å. Its bare levels are that slab's, and the work is measured against it.", "Alone, the slab of TiP₂S₆ has rearranged, moving an atom of Ti by 1.4 Å. Its bare levels are that slab's, and the work is measured against it."]}, "run_times": ["structure search with the learned potential PET-MAD and D3 (202 atoms): 592 s on 16 vCPUs (AMD EPYC).", "r²SCAN+rVV10 potentials and edges of a bulk crystal in our DFT code, 2 runs (2 to 18 atoms): 12 to 48 s each on 16 vCPUs (AMD EPYC, Intel Xeon).", "HSE06 band edges of a bulk crystal in our DFT code, 2 runs (2 to 18 atoms): 4 to 22 s each on 16 vCPUs (AMD EPYC).", "r²SCAN+rVV10 relaxation of a slab in our DFT code, 5 runs (90 to 202 atoms): 59 to 879 s each on 16 vCPUs (AMD EPYC, Intel Xeon).", "r²SCAN+rVV10 single point of a slab in our DFT code, 5 runs (90 to 202 atoms): 19 to 211 s each on 16 vCPUs (AMD EPYC, Intel Xeon)."]}